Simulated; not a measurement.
{"film": "amorphous In–Ga–Zn oxide (In:Ga:Zn = 1:4:1)", "defect": "one H in an oxygen vacancy", "series": "Single H atoms in oxygen vacancies in amorphous In–Ga–Zn oxide (In:Ga:Zn = 1:4:1), from site to site", "method": "Plane-wave PAW DFT in our DFT code, at the one k-point (¼, ¼, ¼) and at the film's own fixed lattice. r²SCAN found the structures, with the middle of a smooth cutoff at 330 eV in the searches and then at 540 eV. HSE06, DD-PBE0 and HISS are single points at those structures, at 510 eV. DD-PBE0 has 1/ε∞ = 0.294 of exact exchange, by the film's calculated ε∞, and HISS is a double range-separated hybrid. An even number of electrons was relaxed without spin, and then tested for a lower magnetic state in r²SCAN, but in the hybrids only at saddles with a narrow gap. \"HSE06, relaxed\" is no single point, but has each structure converged again in HSE06. At each charge DFT relaxed starting structures about the site, and for a full shell that stayed there a learned potential proposed more. The lowest form at the site was taken, which needn't be the lowest in the cell. Where hops were searched, it then settled, step by step, into any lower minimum that it reaches with its electrons kept, either over less than 0.2 eV or, if that minimum is no hop away, by a way no higher than its lowest hop. Values are for the settled form unless they say otherwise. Only forms with the H on metal were searched, and a hydroxyl beside trapped electrons may lie lower. Further electrons count as the defect's if a metal within 4.2 Å of the H has a good share of them, so their trap may be a new bond beside it. Some starts at −1 moved metals or an O by 1 to 3 Å to make room for one, and how fast such a form arises is unknown. The learned potential followed up only the first round of those starts, and only where that gave a new or lower form. A hop moves an O or H by over 1.5 Å to another site, or changes what an H is bonded to. It keeps any trapped electrons at every minimum and saddle on its way, and in r²SCAN has a barrier back of at least 0.15 eV. Its barrier is r²SCAN's highest saddle over the start, with no zero-point energy or correction for images. Where it has several, those within 0.1 eV of that one were tested too, and some lower ones, as where its prefactor is large. Its rate adds the waiting time over any of them that lengthens the wait by a quarter or more in some method. An untested one may still be the slowest. A rate is along that one way, and counts no time in any minimum but the start. A hop's end may fall further. A single hop may be undone, so these aren't the activation energies of diffusion. Climbing-image nudged elastic bands (NEBs) ran towards the likeliest neighbouring minima. A saddle was sought at each hump, and any that converged was relaxed down both sides, until saddles, or NEBs with no hump, joined the two ends, or a few rounds had run. The lowest hops found are given, with each sort of end in turn. Rates are from harmonic transition-state theory with quantum modes and no thermal expansion, times Skodje and Truhlar's tunnelling factor for a parabolic barrier. A prefactor is one saddle's rate divided by exp(−barrier/kT), so it includes the zero-point energy, which the barrier leaves out. Every method's rate has r²SCAN's prefactor, in which any other mode within 15 cm⁻¹ of zero counts as 15. The modes are the whole cell's, at the lower cutoff. Structures and charges are r²SCAN's. In, Ga and Zn count as bonded to O within 2.65, 2.35 and 2.5 Å, and to H within 2.45, 2.2 and 2.25. A bond to O is broken or made if it passes that by 0.15 Å on both sides. Coordinates are in Å from the O, the vacant site, the H or the middle of two H.", "film's_making": "The film is modelled by 8 cubic, periodic and stoichiometric cells of 174 atoms, with no surface and no hydrogen of their own. A learned potential cooled each from a melt, at 10 K/ps from 1,900 to 700 K, at no pressure. r²SCAN relaxed the cells to zero pressure, though a cube keeps a shear stress of about 1 GPa, and aged them: it put a vacancy (neutral, and +2) or a proton at each O, or a hydride beside each metal atom, relaxed, undid that and relaxed again, and kept any form that was over 0.04 eV lower with no O–O or metal–metal bond. A wider search can still find lower ones. A sputtered or ALD film isn't made so, and its structure may differ.", "known_errors": "At 34 sites r²SCAN's search was repeated with twice the effort and another seed. Of their 50 lowest barriers, 37 stayed within 0.05 eV. The rest moved by a median of 24%, and three several-fold, mostly as the defect began in another form. At the full cutoff and with opposite finite differences, 12 hops' r²SCAN prefactors moved by 0.08 of a decade (root mean square; 20%), but the harmonic approximation itself wasn't tested. Converged again in cells eight times as large, in r²SCAN at the lower cutoff, 61 barriers moved by 0.10 eV (root mean square; 12% of their mean), and most where the defect rearranges the film widely. Nine more had saddles whose filled level lay over r²SCAN's conduction edge or within 0.3 eV of it, and at least four of those ionised. Even with their electrons kept at the defect, the nine fell by 25% on average (17% in HSE06 at those structures), and two by over 75%. At the same structures, 31 r²SCAN barriers differed in VASP by 0.05 eV (root mean square; 6%). Against the RPA at the same structures, 36 barriers of defects with H were on average 12% lower in r²SCAN, and 7 to 8% in HSE06 and DD-PBE0, while HISS's scattered by 12%. For 24 of bare vacancies, the root mean square difference was 5% in HSE06 and DD-PBE0, 10% in r²SCAN and 14% in HISS.", "lab_check": "We found no measured barrier or rate that is known to be this defect's, so these values are unchecked. Models of films' anneals and transistors' drift that were built on like calculations have missed their tests against measurements.", "cell": {"atoms": "In12 Ga48 Zn12 O102", "side_Å": 12.95, "film's_density_g/cm³": 5.53}, "site": "cell 3, site 107 (Ga3), an O that was chosen at random, apart from its cell's others", "charges": [{"charge": "+1", "start": {"vacant_O_site_in_the_perfect_film": {"its_metals_(and_how_many_O_each_has)": "Ga at 1.86 Å (4 O), Ga at 1.88 Å (4 O), Ga at 1.92 Å (4 O)", "Bader_charge_e": -1.33, "electron's_potential_energy_over_the_mean_at_O_eV": -0.31}, "hydrogen_is": "H on metal", "hydrogen": [{"nearest_O_Å": 2.667, "its_metals": "Ga at 1.76 Å (3 O), Ga at 1.77 Å (3 O)", "Bader_charge_e": -0.47}]}, "search": "36 relaxations at neighbouring places, 29 NEBs and 45 saddles", "hops": [{"hop": "from H on metal to a hydroxyl", "saddles_on_the_way": 2, "H_moves_Å": [1.69], "film's_change": {"furthest_move": "Zn by 0.79 Å", "move_over_0.5_Å": "1 Zn and 1 O", "bonds_broken": "1 Zn–O", "bonds_made": "1 Zn–O"}, "saddle": {"its_unstable_mode_moves_most": "H", "hydrogen": [{"nearest_O_Å": 1.329, "next_O_Å": 2.68, "between_those_O_Å": 2.96, "nearest_O's_metals": "Ga at 1.81 Å (4 O), In at 2.10 Å (5 O)", "its_metals": "Ga at 1.95 Å (3 O), Ga at 1.95 Å (3 O)", "Bader_charge_e": 0.01}], "atoms_within_3.5_Å_of_the_moving_H_xyz": "H 0.00 0.00 0.00; O 0.14 0.59 -1.18; Ga -1.78 -0.78 -0.11; Ga 0.36 -0.68 1.80; Ga 1.45 -0.44 -1.87; O 2.33 -1.26 -0.44; O -2.54 0.86 0.37; O 0.25 2.83 0.40; In -0.71 2.49 -1.50; O -0.74 0.41 2.88; O -2.41 -1.27 -1.76; O 2.06 -0.47 2.47; O -2.40 -2.01 1.09; O 0.15 -2.45 2.39; Ga 2.06 2.68 0.78", "imaginary_wavenumber_cm⁻¹": 1278}, "end": {"hydrogen_is": "a hydroxyl", "hydrogen": [{"nearest_O_Å": 0.976, "next_O_Å": 2.21, "between_those_O_Å": 2.66, "nearest_O's_metals": "Ga at 1.83 Å (4 O), In at 2.13 Å (5 O)", "Bader_charge_e": 0.57}], "trapped_electrons": {"of_the_highest_filled_level": "Ga with 3 O has 20% (and gains 0.64 e), Ga with 3 O has 18% (and gains 0.57 e)", "closest_of_those_metals": "Ga–Ga at 2.63 Å, against 3.17 in the perfect film"}}, "end_over_the_start_eV": {"r²SCAN": 0.64, "HSE06": 0.57, "DD-PBE0": 0.61, "HISS": 0.72, "HSE06, relaxed": 0.57}, "barrier_eV": {"r²SCAN": 1.18, "HSE06": 1.22, "DD-PBE0": 1.28, "HISS": 1.45, "HSE06, relaxed": 1.22}, "barrier's_range_across_methods": {"eV": 0.26, "percent_of_their_mean": 21}, "repeats": [{"method": "r²SCAN in VASP 6.6.1, with its usual PAW potentials (In_d, Ga_d, Zn, O and H), at 600 eV and at the same k-point and structures. Where a filled level lies within 0.5 eV of the conduction edge, the lower of a singlet and a triplet is taken. A charged cell's PBEsol start warns of BRMIX, as it begins from neutral atoms.", "barrier_eV": 1.15}], "zero-point_change_eV": -0.09, "rates": {"100 °C": {"prefactor_THz": 970.0, "log10_of_the_rate_per_second": {"r²SCAN": -1.0, "HSE06": -1.5, "DD-PBE0": -2.3, "HISS": -4.5, "HSE06, relaxed": -1.5}, "range_in_decades": 3.5, "H's_rate_over_D's": 3.8}, "250 °C": {"prefactor_THz": 310.0, "log10_of_the_rate_per_second": {"r²SCAN": 3.1, "HSE06": 2.8, "DD-PBE0": 2.1, "HISS": 0.6, "HSE06, relaxed": 2.7}, "range_in_decades": 2.5, "H's_rate_over_D's": 2.1}, "400 °C": {"prefactor_THz": 200.0, "log10_of_the_rate_per_second": {"r²SCAN": 5.4, "HSE06": 5.2, "DD-PBE0": 4.7, "HISS": 3.5, "HSE06, relaxed": 5.2}, "range_in_decades": 2.0, "H's_rate_over_D's": 1.8}}}, {"hop": "from H on metal to a hydroxyl", "saddles_on_the_way": 3, "H_moves_Å": [2.44], "film's_change": {"furthest_move": "In by 1.41 Å", "move_over_0.5_Å": "2 In, 5 O, 1 Zn and 3 Ga", "bonds_broken": "3 In–O, 1 Ga–O and 1 Zn–O", "bonds_made": "5 In–O, 1 Ga–O and 1 Zn–O"}, "saddle": {"its_unstable_mode_moves_most": "H", "hydrogen": [{"nearest_O_Å": 1.396, "next_O_Å": 2.86, "between_those_O_Å": 2.87, "nearest_O's_metals": "Ga at 1.84 Å (4 O), In at 2.22 Å (5 O), In at 2.33 Å (6 O)", "its_metals": "Ga at 1.68 Å (2 O)", "Bader_charge_e": 0.11}], "atoms_within_3.5_Å_of_the_moving_H_xyz": "H 0.00 0.00 0.00; O -1.05 0.35 0.85; Ga 1.27 -1.05 -0.29; Ga -0.32 0.63 2.52; O -2.24 0.25 -1.75; In -2.67 -1.07 -0.05; O -1.27 -2.24 -1.38; O 0.92 -2.79 0.32; O 3.00 -0.77 0.29; Ga -1.22 -0.97 -2.70; O 0.84 2.50 -1.80; O 0.31 0.01 -3.26; O 1.47 0.73 2.92; In -2.42 2.08 1.05; O 2.53 2.15 0.60", "imaginary_wavenumber_cm⁻¹": 938}, "end": {"hydrogen_is": "a hydroxyl", "hydrogen": [{"nearest_O_Å": 0.983, "next_O_Å": 2.6, "between_those_O_Å": 2.86, "nearest_O's_metals": "Ga at 1.88 Å (4 O), In at 2.35 Å (6 O), In at 2.51 Å (6 O)", "Bader_charge_e": 0.57}], "trapped_electrons": {"of_the_highest_filled_level": "Ga with 2 O has 38% (and gains 1.07 e)"}}, "end_over_the_start_eV": {"r²SCAN": 1.13, "HSE06": 1.21, "DD-PBE0": 1.31, "HISS": 1.57, "HSE06, relaxed": 1.21}, "barrier_eV": {"r²SCAN": 1.57, "HSE06": 1.75, "DD-PBE0": 1.85, "HISS": 2.11, "HSE06, relaxed": 1.75}, "barrier's_range_across_methods": {"eV": 0.54, "percent_of_their_mean": 30}, "zero-point_change_eV": -0.14, "rates": {"100 °C": {"prefactor_THz": 8600.0, "log10_of_the_rate_per_second": {"r²SCAN": -5.3, "HSE06": -7.7, "DD-PBE0": -9.0, "HISS": -12.6, "HSE06, relaxed": -7.7}, "range_in_decades": 7.3, "H's_rate_over_D's": 2.3}, "250 °C": {"prefactor_THz": 3300.0, "log10_of_the_rate_per_second": {"r²SCAN": 0.4, "HSE06": -1.3, "DD-PBE0": -2.3, "HISS": -4.8, "HSE06, relaxed": -1.4}, "range_in_decades": 5.2, "H's_rate_over_D's": 1.8}, "400 °C": {"prefactor_THz": 2200.0, "log10_of_the_rate_per_second": {"r²SCAN": 3.6, "HSE06": 2.2, "DD-PBE0": 1.5, "HISS": -0.4, "HSE06, relaxed": 2.2}, "range_in_decades": 4.0, "H's_rate_over_D's": 1.6}}, "notes": ["Its prefactor is unusually large, as the modes are much softer at the saddle. The harmonic rate may be too high, or another of its saddles may limit it."]}, {"hop": "from H on metal to a hydroxyl", "saddles_on_the_way": 1, "H_moves_Å": [3.1], "film's_change": {"furthest_move": "Ga by 0.37 Å"}, "saddle": {"its_unstable_mode_moves_most": "H", "hydrogen": [{"nearest_O_Å": 1.383, "next_O_Å": 2.53, "between_those_O_Å": 2.82, "nearest_O's_metals": "Ga at 1.85 Å (4 O), Zn at 2.03 Å (4 O), In at 2.38 Å (6 O)", "its_metals": "Ga at 1.94 Å (3 O)", "Bader_charge_e": 0.09}], "atoms_within_3.5_Å_of_the_moving_H_xyz": "H 0.00 0.00 0.00; O 0.67 -1.19 -0.19; Ga -1.48 1.20 0.34; Ga 1.34 1.72 -1.10; O 0.65 0.60 -2.37; Ga 2.35 -0.81 0.51; O 2.34 1.04 0.33; Zn -0.76 -2.55 0.27; O -2.19 0.25 1.79; O -2.49 0.94 -1.21; In -1.37 -0.03 -2.65; O 0.33 -0.36 3.21; O -1.02 -2.05 -2.37; Ga -1.42 -0.99 2.94; In 1.04 -2.52 -2.13; Ga 0.63 1.39 3.13", "imaginary_wavenumber_cm⁻¹": 1379}, "end": {"hydrogen_is": "a hydroxyl", "hydrogen": [{"nearest_O_Å": 1.015, "next_O_Å": 1.57, "between_those_O_Å": 2.56, "nearest_O's_metals": "Ga at 1.88 Å (4 O), Zn at 2.18 Å (4 O), In at 2.27 Å (6 O)", "Bader_charge_e": 0.62}], "trapped_electrons": {"of_the_highest_filled_level": "Ga with 3 O has 22% (and gains 0.68 e), Ga with 3 O has 20% (and gains 0.55 e)", "closest_of_those_metals": "Ga–Ga at 2.64 Å, against 3.17 in the perfect film"}}, "end_over_the_start_eV": {"r²SCAN": 0.31, "HSE06": 0.24, "DD-PBE0": 0.28, "HISS": 0.41, "HSE06, relaxed": 0.24}, "barrier_eV": {"r²SCAN": 1.77, "HSE06": 1.91, "DD-PBE0": 2.01, "HISS": 2.29, "HSE06, relaxed": 1.9}, "barrier's_range_across_methods": {"eV": 0.52, "percent_of_their_mean": 26}, "zero-point_change_eV": -0.11, "rates": {"100 °C": {"prefactor_THz": 7200.0, "log10_of_the_rate_per_second": {"r²SCAN": -8.0, "HSE06": -9.9, "DD-PBE0": -11.3, "HISS": -15.0, "HSE06, relaxed": -9.9}, "range_in_decades": 7.0, "H's_rate_over_D's": 5.0}, "250 °C": {"prefactor_THz": 1500.0, "log10_of_the_rate_per_second": {"r²SCAN": -1.8, "HSE06": -3.2, "DD-PBE0": -4.2, "HISS": -6.8, "HSE06, relaxed": -3.2}, "range_in_decades": 5.0, "H's_rate_over_D's": 2.3}, "400 °C": {"prefactor_THz": 910.0, "log10_of_the_rate_per_second": {"r²SCAN": 1.7, "HSE06": 0.7, "DD-PBE0": -0.1, "HISS": -2.2, "HSE06, relaxed": 0.7}, "range_in_decades": 3.9, "H's_rate_over_D's": 1.9}}}]}], "note_on_the_runs": "A run of rough relaxations has up to four, with the time of all and the steps of the longest.", "run_times": ["rough r²SCAN relaxations of a search, in our DFT code, 9 runs (174 atoms): 531 to 1,014 s each on 4 vCPUs (AMD EPYC, Intel Xeon).", "rough r²SCAN bands, with their saddles and descents, in our DFT code, 15 runs (174 atoms): 694 to 4,213 s each on 8 vCPUs (AMD EPYC, Intel Xeon).", "rough r²SCAN bands, with their saddles and descents, in our DFT code, 14 runs (174 atoms): 291 to 4,442 s each on 4 vCPUs (AMD EPYC, Intel Xeon).", "r²SCAN saddle search and single point, in our DFT code, 3 runs (174 atoms): 201 to 482 s each on 8 vCPUs (AMD EPYC, Intel Xeon).", "single points in HSE06, DD-PBE0, HISS, with the search for lower states, in our DFT code, 6 runs (174 atoms): 43 to 60 s each on one H100.", "HSE06 saddle search and single point, in our DFT code, 3 runs (174 atoms): 31 to 32 s each on one H100.", "r²SCAN relaxation and single point, in our DFT code, 3 runs (174 atoms): 200 to 402 s each on 8 vCPUs (AMD EPYC, Intel Xeon).", "HSE06 relaxation and single point, in our DFT code, 3 runs (174 atoms): 25 to 28 s each on one H100.", "the whole cell's rough r²SCAN force constants, by finite differences, in our DFT code, 4 runs (174 atoms): 208 to 255 s each on one H100."]}